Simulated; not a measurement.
{"formula": "Li3RaAs2", "space_group": "C2/m", "property": "band gap", "method": {"name": "HSE06, without phonons or spin–orbit coupling, but for the values that name the coupling", "program": "dft", "known_error": "In our tests on 27 semiconductors to which it gave under 1 eV, HSE06 missed the measured gap by 0.2 eV on average."}, "notes": ["HSE06's band edges were sought on its k-mesh, at points where the ground state's bands lie at or near their edges, and where its own levels pointed to a narrower gap. So a place that symmetry doesn't fix is usually taken from those bands, and is only rough.", "The change that spin–orbit coupling makes to the gap is from HSE06 made self-consistent with it.", "Coordinates of k are in the reciprocal axes of the conventional cell.", "The remaining notes are on the crystal's structure and ground state.", "Nearly all the compounds of Ra from which the hull is built are copies of like elements' compounds, so a missing competing phase is likelier than usual."], "values": {"band_gap_eV": 0.81, "gap_type": "indirect", "valence_top_at": "near k = (0.44, 0, −0.44)", "conduction_bottom_at": "near k = (0.97, 0.49, −0.5)", "least_direct_gap_eV": 1.19, "least_direct_gap_at": "near k = (0.5, 0, −0.5)", "band_gap_with_spin_orbit_eV": 0.78, "least_direct_gap_with_spin_orbit_eV": 1.18}, "structure": {"cell": {"a": 16.122, "b": 4.53, "c": 8.011, "beta": 113.57}, "sites": [["Li", "4i", 0.0259, 0, 0.3467], ["Li", "4i", 0.3176, 0, 0.55], ["Li", "4i", 0.3993, 0, 0.3154], ["Ra", "4i", 0.1535, 0, 0.085], ["As", "4i", 0.1718, 0, 0.6486], ["As", "4i", 0.4822, 0, 0.8317]], "relaxed_in": "r²SCAN", "starting_structure": "a guess, made by putting other elements into another crystal's structure, with its cell estimated from like compounds, by learned potentials and a fit to DFT's volumes"}, "ground_state": {"method": "r²SCAN", "program": "dft", "energy_above_hull_meV_per_atom": 10, "band_gap_eV": 0.56, "band_gap_with_spin_orbit_eV": 0.54, "magnetic_order": "none"}, "run_times": {"this_property": ["HSE06 single point with band energies (12 atoms, 72 k-points, bands at 6 k-points): 63 s on 32 vCPUs (Intel Xeon).", "HSE06 single point with band energies (12 atoms, 16 k-points, bands at 2 k-points): 21 s on 16 vCPUs (Intel Xeon).", "HSE06+SOC single point with band energies (12 atoms, 16 k-points, bands at 2 k-points): 6.2 min on 32 vCPUs (Intel Xeon).", "Together these used 3.9 vCPU-hours."]}}